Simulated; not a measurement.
{"material": "I4₁/amd HfSiO₄(101) on Pnnm CaBr₂(010)", "family": "junctions of semiconductors and insulators", "design": {"substrate": "CaBr2", "film": "HfSiO4", "fit": 1}, "method": "One abrupt interface between two stoichiometric slabs in vacuum, at 0 K, with the film strained to the substrate. Indices are on the axes of each space group's standard setting. Each crystal was relaxed beforehand in r²SCAN+rVV10 in VASP. The learned potential PET-MAD ranked its faces and endings, and with D3 chose the arrangement, and but for magnetic metals and some other magnets set the film's thinning and inner displacements and each slab's far face, which DFT holds as they are. r²SCAN+rVV10 in our DFT code (PAW, 480 eV, dipole correction) relaxed up to 6 Å on each side of the interface, and the same atoms of each slab alone, for up to three pairs of endings. The values are those of the pair with the highest work of separation less the cost of its two cuts, which is the potential's less what the bare slabs gain in DFT. Band edges are those of the unstrained bulk crystals in HSE06, plus any spin–orbit shift from r²SCAN in VASP, lined up by the atoms' potentials in each slab's middle, and followed to the interface along any field there.", "check_against_measurements": {"summary": "The valence offsets were compared with published measurements on 103 pairs, whatever face was measured, and the conduction offsets on 40, many of them derived from measured gaps. They were 0.91 and 0.93 eV off (root mean square). Half of the valence offsets were within 0.38 eV, but 19 missed by over 1 eV, and the worst by 3.9 eV. Sorted afterwards, those with a face that is said to be made neutral by a partly filled plane, or with a warning of a field, did no better than predicting no change, and those with a gap of over 6 eV were about 1.2 eV off. The work and the dipole are unchecked. About a fifth of the library was added after this comparison: most of its magnets, ordered alloys and semimetals, every crystal of over 24 atoms, and those with Pr, Nd or a noble gas.", "properties": {"valence offset": {"bar": "missed, with a mean error in a change of 0.92 eV, against a bar of 0.35 and 1.76 for predicting no change", "least_change_taken_as_resolved": "0.95 eV"}, "conduction offset": {"bar": "missed, with a mean error in a change of 0.70 eV, against a bar of 0.35 and 1.42 for predicting no change", "least_change_taken_as_resolved": "0.95 eV"}}}, "warnings": ["Nothing tests how far the two crystals would react in time, or whether this interface could be grown. Other faces, endings or oxygen contents can give very different values."], "caution": "Some of these results are doubtful; see the notes after them.", "substrate": {"formula": "CaBr2", "space_group": "Pnnm", "lattice_lengths_A": [6.596, 6.896, 4.333], "face": "(010)", "cells_in_the_ending": 1, "outer_planes_before_relaxing": "Br, Ca at 1.2 Å, Br at 2.4 Å", "on_the_relaxed_bare_face": "each element's outermost atom lies at a depth of 0.0 Å for Br and 1.3 Å for Ca", "hse06_gap_eV": 5.89, "r2scan_rvv10_gap_without_spin_orbit_coupling_eV": 5.06, "spin_orbit_coupling_included": true, "bare_ionisation_energy_eV": 8.01, "bare_electron_affinity_eV": 2.13}, "film": {"formula": "HfSiO4", "space_group": "I4_1/amd", "lattice_lengths_A": [6.557, 6.557, 5.963], "face": "(101)", "cells_in_the_ending": 1, "outer_planes_before_relaxing": "Hf, O₃ at 0.4 Å, SiO at 1.1 Å, SiO at 2.2 Å", "on_the_relaxed_bare_face": "each element's outermost atom lies at a depth of 0.0 Å for O, 0.2 Å for Hf and 0.8 Å for Si", "note": "The lattice lengths are the unstrained crystal's, and the bare levels the strained film's.", "hse06_gap_eV": 7.29, "r2scan_rvv10_gap_without_spin_orbit_coupling_eV": 6.06, "spin_orbit_coupling_included": true, "bare_ionisation_energy_eV": 7.12, "bare_electron_affinity_eV": -0.17}, "fit": "2 cells of HfSiO₄(101) on 2 of CaBr₂(010), with [010] along [100], in 57.2 Å² and 156 atoms; the film is strained by +0.6% and −2.2% in the plane and +1.0% along its normal", "values": {"valence_offset_eV": -0.98, "conduction_offset_eV": 0.43, "work_of_separation_J_per_m2": 1.28, "shortest_distance_across_A": 2.33, "interface_dipole_eV": -1.87, "alignment": "straddling (type I), with the lower conduction edge in CaBr₂ and the higher valence edge in CaBr₂"}, "standard_errors": {}, "definitions": {"valence_offset_eV": "The film's valence edge less the substrate's.", "conduction_offset_eV": "The film's conduction edge less the substrate's.", "work_of_separation_J_per_m2": "The energy to part the interface into two relaxed slabs, with the film still strained.", "shortest_distance_across_A": "The shortest distance between an atom of the substrate and one of the film.", "interface_dipole_eV": "How far joining raises the film's levels against the substrate's, from where a common vacuum level puts them."}, "search": ["the learned potential PET-MAD, with D3's dispersion, relaxed 32 placings, and has a work of separation of 1.27 J/m² for this one", "CaBr₂ ends, before relaxing and in one cell of its face, in Br, Ca at 1.2 Å, Br at 2.4 Å", "HfSiO₄ ends, before relaxing and in one cell of its face, in Hf, O₃ at 0.4 Å, SiO at 1.1 Å, SiO at 2.2 Å"], "other_endings": [], "bonding": "shortest distance across 2.33 Å (O–Ca, the film's atom first); contacts within 1.17 times their covalent radii and 0.7 Å of both atoms' shortest: O–Ca 10.5 per nm² at 2.33–2.42 Å, Hf–Br 7.0 per nm² at 2.73–3.16 Å, Si–Ca 3.5 per nm² at 2.97–2.98 Å", "structure": {"cell_A": [[0.0, 6.596, 0.0], [-8.666, 0.0, 0.0], [0.0, 0.0, 56.0]], "symbols": "Br Ca Br Br Ca Br Br Ca Br Br Ca Br Br Ca Br Br Ca Br Br Ca Br Br Ca Br Br Ca Br Br Ca Br Br Ca Br Br Ca Br Hf O O O O Si Si O O O O Hf Hf O O O O Si Si O O O O Hf Hf O O O O Si Si O O O O Hf Hf O O O O Si Si O O O O Hf Hf O O O O Si Si O O O O Hf Hf O O O O Si Si O O O O Hf Hf O O O O Si Si O O O O Hf Hf O O O O Si Si O O O O Hf Hf O O O O Si Si O O O O Hf Hf O O O O Si Si O O O O Hf", "substrate_atoms": 36, "positions_from_the_learned_potential_A": [[-4.33, 4.56, 7.3], [-2.16, 3.35, 8.61], [-4.33, 1.6, 9.58], [-2.16, 4.98, 10.94], [-4.33, 6.59, 11.97], [-2.17, 1.49, 13.16], [-4.33, 4.78, 14.21], [-2.17, 3.3, 15.41], [-4.33, 1.81, 16.61], [-2.17, 5.11, 17.66], [-4.33, 0.0, 18.86], [-2.17, 1.49, 20.06], [-4.33, 4.78, 21.11], [-2.26, 3.24, 22.32], [-4.3, 1.36, 23.14], [-1.18, 5.96, 25.33], [-3.7, 0.16, 26.35], [-2.72, 2.87, 25.91], [-8.66, 4.56, 7.3], [-6.49, 3.35, 8.61], [-8.66, 1.6, 9.58], [-6.5, 4.98, 10.94], [-8.66, 6.59, 11.97], [-6.5, 1.49, 13.16], [0.0, 4.78, 14.21], [-6.5, 3.3, 15.41], [0.0, 1.81, 16.61], [-6.5, 5.11, 17.66], [0.0, 0.0, 18.86], [-6.5, 1.49, 20.06], [0.0, 4.78, 21.11], [-6.39, 3.21, 22.36], [-0.03, 2.29, 23.63], [-6.89, 0.76, 25.98], [-8.03, 3.39, 26.4], [-5.65, 4.29, 25.09], [-5.54, 0.1, 48.53], [-5.32, 4.71, 48.69], [-5.32, 2.08, 48.7], [-3.53, 0.1, 48.21], [-7.45, 0.1, 47.87], [-0.44, 0.1, 47.95], [-3.65, 0.1, 46.63], [-5.3, 0.1, 46.51], [-0.59, 0.09, 46.26], [-3.03, 5.46, 45.81], [-3.02, 1.33, 45.81], [-7.16, 0.1, 45.54], [-1.78, 0.09, 44.44], [-5.87, 1.32, 44.1], [-5.86, 5.47, 44.1], [-8.31, 0.1, 43.83], [-3.56, 0.12, 43.33], [-5.17, 0.1, 43.31], [-8.47, 0.1, 42.21], [-1.41, 0.08, 42.2], [-5.33, 0.09, 41.69], [-3.47, 2.18, 41.38], [-3.45, 4.62, 41.41], [-3.18, 0.1, 41.1], [-6.54, 0.1, 39.97], [-1.91, 1.31, 39.68], [-1.92, 5.47, 39.67], [-4.38, 0.1, 39.38], [-8.3, 0.12, 38.87], [-1.24, 0.1, 38.86], [-4.55, 0.1, 37.76], [-6.16, 0.08, 37.74], [-1.41, 0.09, 37.24], [-3.88, 5.48, 36.93], [-3.86, 1.32, 36.95], [-7.92, 0.1, 36.65], [-2.61, 0.1, 35.52], [-6.66, 1.31, 35.23], [-6.67, 5.47, 35.21], [-0.46, 0.1, 34.92], [-4.38, 0.12, 34.42], [-5.99, 0.1, 34.4], [-0.63, 0.1, 33.31], [-2.23, 0.08, 33.29], [-6.14, 0.1, 32.79], [-4.27, 2.18, 32.5], [-4.27, 4.62, 32.51], [-4.0, 0.11, 32.18], [-7.35, 0.09, 31.07], [-2.79, 1.33, 30.73], [-2.78, 5.48, 30.74], [-5.22, 0.07, 30.44], [-0.5, 0.11, 30.01], [-2.12, 0.11, 29.9], [-5.38, 0.09, 28.82], [-7.01, 0.04, 28.86], [-2.23, 0.1, 28.29], [-4.72, 5.44, 27.99], [-4.71, 1.38, 28.08], [-0.16, 0.09, 27.88], [-1.2, 3.4, 48.53], [-0.99, 1.42, 48.69], [-0.99, 5.38, 48.7], [-7.86, 3.4, 48.21], [-3.12, 3.4, 47.87], [-4.78, 3.4, 47.95], [-7.99, 3.4, 46.63], [-0.97, 3.4, 46.51], [-4.92, 3.39, 46.26], [-7.36, 2.17, 45.81], [-7.35, 4.62, 45.81], [-2.83, 3.39, 45.54], [-6.11, 3.39, 44.44], [-1.53, 4.61, 44.1], [-1.52, 2.17, 44.1], [-3.97, 3.4, 43.83], [-7.89, 3.42, 43.33], [-0.83, 3.39, 43.31], [-4.14, 3.4, 42.21], [-5.74, 3.38, 42.2], [-1.0, 3.39, 41.69], [-7.81, 5.48, 41.38], [-7.79, 1.32, 41.41], [-7.51, 3.4, 41.1], [-2.2, 3.39, 39.97], [-6.25, 4.61, 39.68], [-6.26, 2.17, 39.67], [-0.05, 3.4, 39.38], [-3.97, 3.42, 38.87], [-5.58, 3.39, 38.86], [-0.21, 3.4, 37.76], [-1.82, 3.38, 37.74], [-5.74, 3.39, 37.24], [-8.22, 2.18, 36.93], [-8.2, 4.62, 36.95], [-3.59, 3.4, 36.65], [-6.95, 3.39, 35.52], [-2.32, 4.61, 35.23], [-2.33, 2.17, 35.21], [-4.79, 3.4, 34.92], [-0.05, 3.42, 34.42], [-1.65, 3.39, 34.4], [-4.96, 3.4, 33.31], [-6.57, 3.38, 33.29], [-1.81, 3.4, 32.79], [-8.6, 5.48, 32.5], [-8.6, 1.32, 32.5], [-8.34, 3.39, 32.19], [-3.02, 3.41, 31.08], [-7.12, 4.6, 30.75], [-7.11, 2.16, 30.72], [-0.89, 3.38, 30.46], [-4.83, 3.42, 30.02], [-6.46, 3.39, 29.91], [-1.04, 3.39, 28.83], [-2.67, 3.45, 28.87], [-6.55, 3.4, 28.29], [-0.42, 2.12, 28.04], [-0.36, 4.65, 28.07], [-4.49, 3.41, 27.92]], "relaxed_positions_A": [[-4.33, 4.56, 7.3], [-2.16, 3.35, 8.61], [-4.33, 1.6, 9.58], [-2.16, 4.98, 10.94], [-4.33, 6.59, 11.97], [-2.17, 1.49, 13.16], [-4.33, 4.78, 14.21], [-2.17, 3.3, 15.41], [-4.33, 1.81, 16.61], [-2.17, 5.11, 17.66], [-4.33, 0.0, 18.86], [-2.17, 1.49, 20.06], [-4.33, 4.78, 21.11], [-2.27, 3.23, 22.28], [-4.3, 1.36, 23.17], [-1.17, 5.95, 25.31], [-3.7, 0.17, 26.36], [-2.72, 2.88, 25.91], [-8.66, 4.56, 7.3], [-6.49, 3.35, 8.61], [-8.66, 1.6, 9.58], [-6.5, 4.98, 10.94], [-8.66, 6.59, 11.97], [-6.5, 1.49, 13.16], [0.0, 4.78, 14.21], [-6.5, 3.3, 15.41], [0.0, 1.81, 16.61], [-6.5, 5.11, 17.66], [0.0, 0.0, 18.86], [-6.5, 1.49, 20.06], [0.0, 4.78, 21.11], [-6.39, 3.22, 22.35], [-0.04, 2.31, 23.65], [-6.89, 0.74, 25.97], [-8.02, 3.39, 26.4], [-5.64, 4.29, 25.1], [-5.54, 0.1, 48.53], [-5.33, 4.72, 48.69], [-5.33, 2.08, 48.7], [-3.53, 0.1, 48.21], [-7.46, 0.1, 47.87], [-0.45, 0.1, 47.95], [-3.66, 0.1, 46.63], [-5.31, 0.1, 46.51], [-0.6, 0.1, 46.26], [-3.03, 5.47, 45.81], [-3.02, 1.33, 45.81], [-7.17, 0.1, 45.54], [-1.78, 0.1, 44.44], [-5.87, 1.32, 44.1], [-5.86, 5.47, 44.1], [-8.31, 0.1, 43.83], [-3.57, 0.12, 43.33], [-5.17, 0.1, 43.31], [-8.48, 0.1, 42.21], [-1.42, 0.08, 42.2], [-5.34, 0.09, 41.69], [-3.48, 2.18, 41.38], [-3.46, 4.62, 41.41], [-3.18, 0.1, 41.1], [-6.54, 0.1, 39.97], [-1.92, 1.32, 39.68], [-1.93, 5.47, 39.66], [-4.39, 0.1, 39.38], [-8.31, 0.12, 38.87], [-1.25, 0.1, 38.86], [-4.55, 0.1, 37.76], [-6.16, 0.08, 37.74], [-1.41, 0.09, 37.24], [-3.89, 5.48, 36.93], [-3.87, 1.33, 36.95], [-7.93, 0.1, 36.64], [-2.62, 0.1, 35.52], [-6.66, 1.32, 35.23], [-6.67, 5.47, 35.21], [-0.47, 0.1, 34.92], [-4.39, 0.12, 34.42], [-5.99, 0.1, 34.4], [-0.63, 0.1, 33.3], [-2.24, 0.08, 33.29], [-6.15, 0.1, 32.78], [-4.27, 2.18, 32.5], [-4.27, 4.62, 32.51], [-4.01, 0.11, 32.18], [-7.36, 0.09, 31.07], [-2.8, 1.33, 30.73], [-2.78, 5.49, 30.75], [-5.22, 0.08, 30.44], [-0.5, 0.11, 30.01], [-2.12, 0.11, 29.91], [-5.38, 0.1, 28.82], [-7.02, 0.05, 28.86], [-2.23, 0.1, 28.29], [-4.72, 5.45, 28.0], [-4.71, 1.39, 28.09], [-0.16, 0.1, 27.88], [-1.21, 3.4, 48.53], [-1.0, 1.42, 48.69], [-1.0, 5.38, 48.7], [-7.87, 3.4, 48.21], [-3.12, 3.4, 47.87], [-4.78, 3.4, 47.95], [-7.99, 3.4, 46.63], [-0.98, 3.4, 46.51], [-4.93, 3.39, 46.26], [-7.36, 2.17, 45.81], [-7.35, 4.63, 45.81], [-2.83, 3.4, 45.54], [-6.11, 3.39, 44.44], [-1.54, 4.62, 44.1], [-1.53, 2.17, 44.1], [-3.98, 3.4, 43.83], [-7.9, 3.42, 43.33], [-0.84, 3.4, 43.31], [-4.14, 3.4, 42.21], [-5.75, 3.38, 42.2], [-1.0, 3.39, 41.69], [-7.81, 5.48, 41.38], [-7.79, 1.33, 41.41], [-7.52, 3.4, 41.1], [-2.21, 3.4, 39.97], [-6.25, 4.61, 39.68], [-6.26, 2.17, 39.66], [-0.06, 3.4, 39.38], [-3.98, 3.42, 38.87], [-5.58, 3.4, 38.86], [-0.22, 3.4, 37.76], [-1.83, 3.38, 37.74], [-5.75, 3.39, 37.24], [-8.22, 2.18, 36.93], [-8.2, 4.62, 36.95], [-3.6, 3.4, 36.64], [-6.95, 3.4, 35.52], [-2.33, 4.61, 35.23], [-2.34, 2.17, 35.21], [-4.8, 3.4, 34.92], [-0.05, 3.42, 34.42], [-1.66, 3.4, 34.4], [-4.96, 3.4, 33.3], [-6.57, 3.38, 33.29], [-1.82, 3.4, 32.79], [-8.6, 5.48, 32.5], [-8.61, 1.32, 32.51], [-8.34, 3.4, 32.19], [-3.02, 3.41, 31.08], [-7.13, 4.61, 30.75], [-7.12, 2.17, 30.73], [-0.89, 3.38, 30.46], [-4.83, 3.42, 30.02], [-6.46, 3.4, 29.91], [-1.05, 3.4, 28.83], [-2.68, 3.45, 28.86], [-6.55, 3.41, 28.29], [-0.42, 2.13, 28.05], [-0.36, 4.65, 28.07], [-4.5, 3.41, 27.91]], "largest_force_eV_per_A": 0.036}, "notes_on_the_results": {"warnings": ["The joined cell has rearranged, moving an atom of Ca in CaBr₂ by 3.5 Å, and another search could end elsewhere."]}, "run_times": ["structure search with the learned potential PET-MAD and D3 (156 atoms): 623 s on 16 vCPUs (AMD EPYC).", "r²SCAN+rVV10 potentials and edges of a bulk crystal in our DFT code, 2 runs (6 to 12 atoms): 4 to 7 s each on 16 vCPUs (AMD EPYC).", "HSE06 band edges of a bulk crystal in our DFT code, 2 runs (6 to 12 atoms): 7 to 29 s each on 16 vCPUs (AMD EPYC, Intel Xeon).", "r²SCAN+rVV10 relaxation of a slab in our DFT code, 3 runs (36 to 156 atoms): 30 to 413 s each on 16 vCPUs (Intel Xeon).", "r²SCAN+rVV10 single point of a slab in our DFT code, 3 runs (36 to 156 atoms): 28 to 443 s each on 16 vCPUs (AMD EPYC, Intel Xeon)."]}